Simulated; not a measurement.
{"series": "Interstitials at the coherent twin boundary on (1 1 1) in zinc-blende InP", "what_changes": "the guest", "about": "These values are gathered from the members' own records, and the series may have further members that aren't given here. A pair of members is compared in the methods that have both. The methods disagree on it if two put it in opposite orders, each by more than any stated margin, and it's otherwise too close to tell if one is within that margin. Signs are counted likewise. A percentage is null where the mean size is within the margin. Agreement between methods doesn't show that they're right.", "quantities": [{"quantity": "the segregation energy on the lowest site found in the fault's own layers, in eV", "methods_and_checks": [{"for": ["interstitial H, at a charge of +1", "interstitial Li, at a charge of +1", "interstitial Na, at a charge of +1", "interstitial Cu, at a charge of +1"], "about": "Each energy is against a site far from the fault, and is negative where the fault binds the guest. The fault is polar: in r²SCAN an electron's potential energy steps by +0.015 eV across it, as the height rises towards the cation face. So a positive guest lies 0.015 eV higher anywhere below the fault, until free carriers screen the step. Its energies are shifted to count from the crystal on the other side, with the repeated cell's own field taken out. Every method takes r²SCAN's step, so they agree more than they otherwise would. r²SCAN relaxed a member in VASP 6.6.1, with plane waves and PAW, and any other functional is a single point on that structure, scaled to its own volume but for HSE06, which had one k-point and adds r²SCAN's change from that to its mesh. No segregation energy has been checked against a measurement. Any checks and tests that are quoted were made in another program, our DFT code, on like cells. On 33 cases in semiconductors, the two programs' segregation energies differed on average by 0.005 eV (2%) in r²SCAN and 0.004 (2%) in HSE06, and at most by 0.04 of 1.5 eV."}, {"for": ["interstitial He, neutral"], "about": "Each energy is against a site far from the fault, and is negative where the fault binds the guest. r²SCAN relaxed a member in VASP 6.6.1, with plane waves and PAW, and any other functional is a single point on that structure, scaled to its own volume but for HSE06, which had one k-point and adds r²SCAN's change from that to its mesh. No segregation energy has been checked against a measurement. Any checks and tests that are quoted were made in another program, our DFT code, on like cells. On 33 cases in semiconductors, the two programs' segregation energies differed on average by 0.005 eV (2%) in r²SCAN and 0.004 (2%) in HSE06, and at most by 0.04 of 1.5 eV."}], "members": [{"member": "interstitial H, at a charge of +1", "note": "A relaxation ended before it had converged.", "r2SCAN": -0.014, "HSE06": -0.008, "PBEsol": -0.017}, {"member": "interstitial He, neutral", "r2SCAN": -0.171, "HSE06": -0.19, "PBEsol": -0.168}, {"member": "interstitial Li, at a charge of +1", "r2SCAN": 0.006, "HSE06": 0.007, "PBEsol": 0.005}, {"member": "interstitial Na, at a charge of +1", "r2SCAN": -0.27, "HSE06": -0.253, "PBEsol": -0.288}, {"member": "interstitial Cu, at a charge of +1", "r2SCAN": -0.009, "HSE06": 0.019, "PBEsol": 0.001}], "agreement": {"margin": 0.01, "all methods": {"on_each_member's_sign": {"agree": 2, "disagree": 0, "too_close_to_tell": 3}, "on_each_pair's_order": {"agree": 8, "disagree": 1, "too_close_to_tell": 1}}, "HSE06 against r2SCAN": {"on_each_member's_sign": {"agree": 2, "disagree": 0, "too_close_to_tell": 3}, "on_each_pair's_order": {"agree": 8, "disagree": 1, "too_close_to_tell": 1}, "mean_difference": 0.0066, "mean_absolute_difference_as_percent_of_the_mean_size": 15.1, "mean_absolute_difference_in_changes_between_members_as_percent_of_their_mean_size": 15.4}, "PBEsol against r2SCAN": {"on_each_member's_sign": {"agree": 3, "disagree": 0, "too_close_to_tell": 2}, "on_each_pair's_order": {"agree": 8, "disagree": 0, "too_close_to_tell": 2}, "mean_difference": -0.0018, "mean_absolute_difference_as_percent_of_the_mean_size": 7.4, "mean_absolute_difference_in_changes_between_members_as_percent_of_their_mean_size": 8.7}}}]}